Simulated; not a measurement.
{"material": "F-43m NbFeSb(110) on F-43m BeS(110)", "family": "junctions of semiconductors and insulators", "design": {"substrate": "BeS", "film": "NbFeSb", "fit": 1}, "method": "One abrupt interface between two stoichiometric slabs in vacuum, at 0 K, with the film strained to the substrate. Indices are on the axes of each space group's standard setting. Each crystal was relaxed beforehand in r²SCAN+rVV10 in VASP. The learned potential PET-MAD ranked its faces and endings, and with D3 chose the arrangement, and but for magnetic metals and some other magnets set the film's thinning and inner displacements and each slab's far face, which DFT holds as they are. r²SCAN+rVV10 in our DFT code (PAW, 480 eV, dipole correction) relaxed up to 6 Å on each side of the interface, and the same atoms of each slab alone, for up to three pairs of endings. The values are those of the pair with the highest work of separation less the cost of its two cuts, which is the potential's less what the bare slabs gain in DFT. Band edges are those of the unstrained bulk crystals in HSE06, plus any spin–orbit shift from r²SCAN in VASP, lined up by the atoms' potentials in each slab's middle, and followed to the interface along any field there.", "check_against_measurements": {"summary": "The valence offsets were compared with published measurements on 103 pairs, whatever face was measured, and the conduction offsets on 40, many of them derived from measured gaps. They were 0.91 and 0.93 eV off (root mean square). Half of the valence offsets were within 0.38 eV, but 19 missed by over 1 eV, and the worst by 3.9 eV. Sorted afterwards, those with a face that is said to be made neutral by a partly filled plane, or with a warning of a field, did no better than predicting no change, and those with a gap of over 6 eV were about 1.2 eV off. The work and the dipole are unchecked. About a fifth of the library was added after this comparison: most of its magnets, ordered alloys and semimetals, every crystal of over 24 atoms, and those with Pr, Nd or a noble gas.", "properties": {"valence offset": {"bar": "missed, with a mean error in a change of 0.92 eV, against a bar of 0.35 and 1.76 for predicting no change", "least_change_taken_as_resolved": "0.95 eV"}, "conduction offset": {"bar": "missed, with a mean error in a change of 0.70 eV, against a bar of 0.35 and 1.42 for predicting no change", "least_change_taken_as_resolved": "0.95 eV"}}}, "known_limit": "Our DFT code often warns that a k-mesh, which is shifted off Γ, lacks the crystal's symmetry. For 107 bulk crystals with that warning, the HSE06 gaps were within 0.1 eV of VASP's. Its effect on the slabs is untested.", "warnings": ["Nothing tests how far the two crystals would react in time, or whether this interface could be grown. Other faces, endings or oxygen contents can give very different values."], "caution": "Some of these results are doubtful; see the notes after them.", "substrate": {"formula": "BeS", "space_group": "F-43m", "lattice_lengths_A": [4.865, 4.865, 4.865], "face": "(110)", "cells_in_the_ending": 1, "outer_planes_before_relaxing": "BeS, BeS at 1.7 Å", "on_the_relaxed_bare_face": "each element's outermost atom lies at a depth of 0.0 Å for S and 0.5 Å for Be", "hse06_gap_eV": 4.08, "r2scan_rvv10_gap_without_spin_orbit_coupling_eV": 3.53, "spin_orbit_coupling_included": false, "bare_ionisation_energy_eV": 7.18, "bare_electron_affinity_eV": 3.1}, "film": {"formula": "NbFeSb", "space_group": "F-43m", "lattice_lengths_A": [5.91, 5.91, 5.91], "face": "(110)", "cells_in_the_ending": 1, "outer_planes_before_relaxing": "NbFeSb, NbFeSb at 2.1 Å", "on_the_relaxed_bare_face": "each element's outermost atom lies at a depth of 0.0 Å for Sb, 0.3 Å for Nb and 0.3 Å for Fe", "note": "The lattice lengths are the unstrained crystal's, and the bare levels the strained film's.", "hse06_gap_eV": 1.26, "r2scan_rvv10_gap_without_spin_orbit_coupling_eV": 0.75, "spin_orbit_coupling_included": true, "bare_ionisation_energy_eV": 4.71, "bare_electron_affinity_eV": 3.45}, "fit": "2 cells of NbFeSb(110) on 3 of BeS(110), with [001] along [1-1-2], in 50.2 Å² and 132 atoms; the film is strained by +0.8% and +0.8% in the plane and −0.6% along its normal", "values": {"valence_offset_eV": 1.83, "conduction_offset_eV": -1.0, "work_of_separation_J_per_m2": 1.1, "shortest_distance_across_A": 2.31, "interface_dipole_eV": -0.64, "alignment": "straddling (type I), with the lower conduction edge in NbFeSb and the higher valence edge in NbFeSb"}, "standard_errors": {}, "definitions": {"valence_offset_eV": "The film's valence edge less the substrate's.", "conduction_offset_eV": "The film's conduction edge less the substrate's.", "work_of_separation_J_per_m2": "The energy to part the interface into two relaxed slabs, with the film still strained.", "shortest_distance_across_A": "The shortest distance between an atom of the substrate and one of the film.", "interface_dipole_eV": "How far joining raises the film's levels against the substrate's, from where a common vacuum level puts them."}, "search": ["the learned potential PET-MAD, with D3's dispersion, relaxed 32 placings, and has a work of separation of 1.15 J/m² for this one", "BeS ends, before relaxing and in one cell of its face, in BeS, BeS at 1.7 Å", "NbFeSb ends, before relaxing and in one cell of its face, in NbFeSb, NbFeSb at 2.1 Å"], "other_endings": [], "bonding": "shortest distance across 2.31 Å (Fe–Be, the film's atom first); contacts within 1.17 times their covalent radii and 0.7 Å of both atoms' shortest: Fe–Be 2.0 per nm² at 2.31 Å, Fe–S 4.0 per nm² at 2.43–2.53 Å, Nb–S 4.0 per nm² at 2.50–2.58 Å, Sb–Be 2.0 per nm² at 2.52 Å, Nb–Be 2.0 per nm² at 2.72 Å", "structure": {"cell_A": [[3.44, 4.865, 0.0], [-6.88, 4.865, 0.0], [0.0, 0.0, 53.76]], "symbols": "Be S Be S Be S Be S Be S Be S Be S Be S Be S Be S Be S Be S Be S Be S Be S Be S Be S Be S Be S Be S Be S Be S Be S Be S Be S Be S Be S Be S Be S Be S Be S Be S Be S Nb Fe Sb Nb Fe Sb Nb Fe Sb Nb Fe Sb Nb Fe Sb Nb Fe Sb Nb Fe Sb Nb Fe Sb Nb Fe Sb Nb Fe Sb Nb Fe Sb Nb Fe Sb Nb Fe Sb Nb Fe Sb Nb Fe Sb Nb Fe Sb Nb Fe Sb Nb Fe Sb Nb Fe Sb Nb Fe Sb Nb Fe Sb Nb Fe Sb", "substrate_atoms": 66, "positions_from_the_learned_potential_A": [[-3.44, 4.53, 7.2], [-1.72, 8.45, 6.7], [-1.72, 7.3, 8.46], [-3.44, 6.08, 8.51], [-3.44, 4.86, 10.24], [-1.72, 8.51, 10.21], [-1.72, 7.3, 11.93], [-3.44, 6.08, 11.93], [-3.44, 4.86, 13.65], [-1.72, 8.51, 13.65], [-1.72, 7.3, 15.37], [-3.44, 6.08, 15.37], [-3.44, 4.86, 17.09], [-5.16, 3.65, 17.09], [-1.72, 7.3, 18.81], [-3.44, 6.08, 18.81], [-3.44, 4.89, 20.52], [-5.15, 3.66, 20.54], [-1.69, 7.32, 22.25], [-3.4, 6.11, 22.27], [-3.46, 4.86, 23.93], [-5.18, 3.8, 23.89], [-3.44, 9.39, 7.2], [1.72, 3.59, 6.7], [-5.16, 7.3, 8.46], [0.0, 1.22, 8.51], [-3.44, 9.73, 10.24], [1.72, 3.64, 10.21], [-5.16, 7.3, 11.93], [0.0, 1.22, 11.93], [-6.88, 4.86, 13.65], [1.72, 3.65, 13.65], [-5.16, 7.3, 15.37], [0.0, 1.22, 15.37], [-6.88, 4.86, 17.09], [1.72, 3.65, 17.09], [-5.16, 7.3, 18.81], [0.0, 1.22, 18.81], [-3.44, 9.71, 20.48], [1.71, 3.64, 20.52], [-5.18, 7.24, 22.18], [-0.04, 1.21, 22.19], [3.35, 4.77, 23.76], [1.64, 3.58, 23.87], [-0.0, 4.53, 7.2], [-1.72, 3.59, 6.7], [-1.72, 2.43, 8.46], [0.0, 6.08, 8.51], [0.0, 4.86, 10.24], [-1.72, 3.64, 10.21], [-1.72, 2.43, 11.93], [0.0, 6.08, 11.93], [0.0, 4.86, 13.65], [-1.72, 3.65, 13.65], [-1.72, 2.43, 15.37], [0.0, 6.08, 15.37], [0.0, 4.86, 17.09], [-1.72, 3.65, 17.09], [-1.72, 2.43, 18.81], [0.0, 6.08, 18.81], [0.0, 4.87, 20.51], [-1.73, 3.67, 20.54], [-1.72, 2.42, 22.18], [0.0, 6.1, 22.25], [-0.01, 4.88, 23.9], [-1.54, 3.54, 23.99], [1.41, 2.08, 46.76], [-1.14, 2.12, 46.7], [3.12, 4.5, 47.06], [1.44, 5.77, 44.88], [2.27, 3.29, 44.81], [-0.27, 3.34, 44.74], [1.44, 2.11, 42.69], [-1.14, 2.11, 42.68], [3.16, 4.55, 42.75], [1.45, 5.77, 40.64], [2.3, 3.34, 40.64], [-0.27, 3.34, 40.64], [1.45, 2.12, 38.57], [-1.14, 2.12, 38.57], [3.17, 4.56, 38.57], [1.45, 5.77, 36.49], [2.3, 3.34, 36.49], [-0.27, 3.34, 36.49], [1.45, 2.12, 34.41], [-1.14, 2.12, 34.41], [3.17, 4.56, 34.41], [1.45, 5.77, 32.33], [2.3, 3.34, 32.33], [-0.27, 3.34, 32.33], [1.44, 2.13, 30.26], [-1.12, 2.12, 30.25], [3.18, 4.55, 30.26], [1.45, 5.83, 28.23], [2.29, 3.34, 28.18], [-0.25, 3.38, 28.19], [1.49, 2.24, 26.05], [-1.03, 2.3, 26.05], [3.26, 4.78, 26.31], [-2.03, 4.51, 46.76], [-4.58, 4.55, 46.7], [-0.32, 6.93, 47.06], [-2.0, 8.2, 44.88], [-1.17, 5.72, 44.81], [-3.71, 5.78, 44.74], [-2.0, 4.54, 42.69], [-4.58, 4.54, 42.68], [-0.28, 6.98, 42.75], [-1.99, 8.2, 40.64], [-1.14, 5.77, 40.64], [-3.71, 5.78, 40.64], [-1.99, 4.56, 38.57], [-4.58, 4.55, 38.57], [-0.27, 6.99, 38.57], [-1.99, 8.2, 36.49], [-1.14, 5.77, 36.49], [-3.71, 5.78, 36.49], [-1.99, 4.56, 34.41], [-4.58, 4.55, 34.41], [-0.27, 6.99, 34.41], [-1.99, 8.2, 32.33], [-1.14, 5.77, 32.33], [-3.71, 5.78, 32.33], [-1.99, 4.58, 30.26], [-4.58, 4.56, 30.24], [-0.26, 7.01, 30.28], [-1.94, 8.18, 28.17], [-1.14, 5.79, 28.24], [-3.72, 5.81, 28.18], [-2.07, 4.53, 26.22], [-4.48, 4.55, 26.03], [-0.23, 6.8, 26.04]], "relaxed_positions_A": [[-3.44, 4.53, 7.2], [-1.72, 8.45, 6.7], [-1.72, 7.3, 8.46], [-3.44, 6.08, 8.51], [-3.44, 4.86, 10.24], [-1.72, 8.51, 10.21], [-1.72, 7.3, 11.93], [-3.44, 6.08, 11.93], [-3.44, 4.86, 13.65], [-1.72, 8.51, 13.65], [-1.72, 7.3, 15.37], [-3.44, 6.08, 15.37], [-3.44, 4.86, 17.09], [-5.16, 3.65, 17.09], [-1.72, 7.3, 18.81], [-3.44, 6.08, 18.81], [-3.44, 4.87, 20.55], [-5.16, 3.65, 20.53], [-1.7, 7.31, 22.27], [-3.42, 6.09, 22.27], [-3.49, 4.89, 23.98], [-5.18, 3.74, 23.91], [-3.44, 9.39, 7.2], [1.72, 3.59, 6.7], [-5.16, 7.3, 8.46], [0.0, 1.22, 8.51], [-3.44, 9.73, 10.24], [1.72, 3.64, 10.21], [-5.16, 7.3, 11.93], [0.0, 1.22, 11.93], [-6.88, 4.86, 13.65], [1.72, 3.65, 13.65], [-5.16, 7.3, 15.37], [0.0, 1.22, 15.37], [-6.88, 4.86, 17.09], [1.72, 3.65, 17.09], [-5.16, 7.3, 18.81], [0.0, 1.22, 18.81], [-3.45, 9.7, 20.51], [1.71, 3.63, 20.51], [-5.2, 7.22, 22.18], [-0.05, 1.18, 22.22], [3.35, 4.7, 23.81], [1.62, 3.56, 23.85], [-0.0, 4.53, 7.2], [-1.72, 3.59, 6.7], [-1.72, 2.43, 8.46], [0.0, 6.08, 8.51], [0.0, 4.86, 10.24], [-1.72, 3.64, 10.21], [-1.72, 2.43, 11.93], [0.0, 6.08, 11.93], [0.0, 4.86, 13.65], [-1.72, 3.65, 13.65], [-1.72, 2.43, 15.37], [0.0, 6.08, 15.37], [0.0, 4.86, 17.09], [-1.72, 3.65, 17.09], [-1.72, 2.43, 18.81], [0.0, 6.08, 18.81], [-0.0, 4.86, 20.53], [-1.72, 3.66, 20.53], [-1.72, 2.41, 22.22], [-0.0, 6.09, 22.25], [-0.03, 4.83, 23.89], [-1.6, 3.56, 24.0], [1.45, 2.15, 46.82], [-1.1, 2.19, 46.76], [3.15, 4.57, 47.12], [1.48, 5.84, 44.94], [2.3, 3.36, 44.88], [-0.24, 3.42, 44.8], [1.47, 2.18, 42.76], [-1.11, 2.18, 42.75], [3.2, 4.62, 42.82], [1.48, 5.84, 40.71], [2.34, 3.41, 40.71], [-0.23, 3.41, 40.71], [1.48, 2.19, 38.63], [-1.1, 2.19, 38.63], [3.21, 4.63, 38.63], [1.48, 5.84, 36.55], [2.34, 3.41, 36.55], [-0.23, 3.41, 36.55], [1.48, 2.19, 34.47], [-1.1, 2.19, 34.47], [3.21, 4.63, 34.48], [1.48, 5.84, 32.4], [2.34, 3.41, 32.4], [-0.23, 3.41, 32.4], [1.49, 2.19, 30.32], [-1.09, 2.2, 30.31], [3.22, 4.63, 30.32], [1.5, 5.92, 28.28], [2.35, 3.39, 28.25], [-0.18, 3.47, 28.26], [1.53, 2.3, 26.11], [-1.06, 2.39, 26.17], [3.26, 4.8, 26.33], [-1.99, 4.58, 46.82], [-4.54, 4.62, 46.76], [-0.29, 7.0, 47.12], [-1.96, 8.27, 44.94], [-1.14, 5.79, 44.88], [-3.68, 5.85, 44.8], [-1.97, 4.61, 42.76], [-4.55, 4.61, 42.75], [-0.24, 7.05, 42.82], [-1.96, 8.27, 40.71], [-1.1, 5.84, 40.71], [-3.67, 5.85, 40.71], [-1.96, 4.63, 38.63], [-4.54, 4.62, 38.63], [-0.23, 7.06, 38.63], [-1.96, 8.27, 36.55], [-1.1, 5.84, 36.55], [-3.67, 5.85, 36.55], [-1.96, 4.63, 34.47], [-4.54, 4.62, 34.47], [-0.23, 7.06, 34.48], [-1.96, 8.27, 32.4], [-1.1, 5.84, 32.4], [-3.67, 5.85, 32.4], [-1.96, 4.63, 30.32], [-4.53, 4.62, 30.3], [-0.23, 7.07, 30.34], [-1.93, 8.23, 28.22], [-1.12, 5.86, 28.28], [-3.7, 5.85, 28.22], [-2.01, 4.58, 26.24], [-4.47, 4.62, 26.06], [-0.22, 6.88, 26.13]], "largest_force_eV_per_A": 0.041}, "notes_on_the_results": {"warnings": ["The slab of NbFeSb carries a field, by which its levels are put 0.22 eV lower at the interface than in its middle. The values are less sure for that.", "Alone, the slab of NbFeSb has states deep in its gap, as a face that isn't fully reconstructed does. Its bare levels, the dipole and the work may therefore be far from a real surface's, and so may the line-up where the crystals hardly bond.", "The joined cell has next to no gap in r²SCAN, so the offsets depend on how the states there are filled."]}, "run_times": ["structure search with the learned potential PET-MAD and D3 (132 atoms): 206 s on 16 vCPUs (AMD EPYC).", "r²SCAN+rVV10 potentials and edges of a bulk crystal in our DFT code, 2 runs (2 to 3 atoms): 3 to 4 s each on 16 vCPUs (AMD EPYC).", "HSE06 band edges of a bulk crystal in our DFT code, 2 runs (2 to 3 atoms): 6 to 11 s each on 16 vCPUs (AMD EPYC).", "r²SCAN+rVV10 relaxation of a slab in our DFT code, 3 runs (66 to 132 atoms): 42 to 674 s each on 16 vCPUs (AMD EPYC, Intel Xeon).", "r²SCAN+rVV10 single point of a slab in our DFT code, 3 runs (66 to 132 atoms): 31 to 330 s each on 16 vCPUs (AMD EPYC, Intel Xeon)."]}